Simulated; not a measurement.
{"material": "P2₁/m HfSe₃(001) on P6₃mc AlN(11-20)", "family": "junctions of semiconductors and insulators", "design": {"substrate": "AlN", "film": "HfSe3", "fit": 1}, "method": "One abrupt interface between two stoichiometric slabs in vacuum, at 0 K, with the film strained to the substrate. Each crystal was relaxed beforehand in r²SCAN+rVV10 in VASP. The learned potential PET-MAD ranked its faces and endings, and with D3 chose the arrangement, and but for a ferromagnet set the film's thinning and inner displacements and each slab's far face, which DFT holds as they are. r²SCAN+rVV10 in our DFT code (PAW, 480 eV, dipole correction) relaxed up to 6 Å on each side of the interface, and the same atoms of each slab alone, for up to three pairs of endings. The values are those of the pair with the highest work of separation less what its two cuts cost in the potential. Band edges are those of the unstrained bulk crystals in HSE06, plus any spin–orbit shift from r²SCAN in VASP, lined up by the atoms' potentials in each slab's middle, and followed to the interface along any field there.", "check_against_measurements": {"summary": "The valence offsets were compared with published measurements on 103 pairs, whatever face was measured, and the conduction offsets on 40, many of them derived from measured gaps. They were 0.91 and 0.93 eV off (root mean square). Half of the valence offsets were within 0.38 eV, but 19 missed by over 1 eV, and the worst by 3.9 eV. Sorted afterwards, those with a face that is said to be made neutral by a partly filled plane, or with a warning of a field, did no better than predicting no change, and those with a gap of over 6 eV were about 1.2 eV off. The work and the dipole are unchecked. About a fifth of the library was added after this comparison: most of its magnets, ordered alloys and semimetals, every crystal of over 24 atoms, and those with Pr, Nd or a noble gas.", "properties": {"valence offset": {"bar": "missed, with a mean error in a change of 0.92 eV, against a bar of 0.35 and 1.76 for predicting no change", "least_change_taken_as_resolved": "0.95 eV"}, "conduction offset": {"bar": "missed, with a mean error in a change of 0.70 eV, against a bar of 0.35 and 1.42 for predicting no change", "least_change_taken_as_resolved": "0.95 eV"}}}, "warnings": ["Nothing tests whether the two crystals would react, or whether this interface could be grown. Other faces, endings or oxygen contents can give very different values."], "substrate": {"formula": "AlN", "space_group": "P6_3mc", "lattice_lengths_A": [3.102, 3.102, 4.972], "face": "(11-20)", "cells_in_the_ending": 1, "outer_planes_before_relaxing": "Al₂N₂, Al₂N₂ at 1.6 Å", "hse06_gap_eV": 5.64, "spin_orbit_coupling_included": false, "bare_ionisation_energy_eV": 6.85, "bare_electron_affinity_eV": 1.2}, "film": {"formula": "HfSe3", "space_group": "P2_1/m", "lattice_lengths_A": [5.377, 3.723, 9.495], "face": "(001)", "cells_in_the_ending": 1, "outer_planes_before_relaxing": "Se₂, Hf at 1.6 Å, Se at 2.6 Å", "hse06_gap_eV": 0.83, "spin_orbit_coupling_included": true, "bare_ionisation_energy_eV": 5.65, "bare_electron_affinity_eV": 4.82}, "fit": "4 cells of HfSe₃(001) on 3 of AlN(11-20), with [100] along [1-100], in 80.1 Å² and 240 atoms; the film is strained by +0.2% and −0.1% in the plane and +0.2% along its normal", "values": {"valence_offset_eV": 0.54, "conduction_offset_eV": -4.28, "work_of_separation_J_per_m2": 0.39, "shortest_distance_across_A": 2.88, "interface_dipole_eV": -0.66, "alignment": "straddling (type I), with the lower conduction edge in HfSe₃ and the higher valence edge in HfSe₃"}, "standard_errors": {}, "definitions": {"valence_offset_eV": "The film's valence edge less the substrate's.", "conduction_offset_eV": "The film's conduction edge less the substrate's.", "work_of_separation_J_per_m2": "The energy to part the interface into two relaxed slabs, with the film still strained.", "shortest_distance_across_A": "The shortest distance between an atom of the substrate and one of the film.", "interface_dipole_eV": "How far joining raises the film's levels against the substrate's, from where a common vacuum level puts them."}, "search": ["the learned potential PET-MAD, with D3's dispersion, relaxed 32 placings, and has a work of separation of 0.49 J/m² for this one", "AlN ends, before relaxing and in one cell of its face, in Al₂N₂, Al₂N₂ at 1.6 Å", "HfSe₃ ends, before relaxing and in one cell of its face, in Se₂, Hf at 1.6 Å, Se at 2.6 Å"], "other_endings": [], "bonding": "shortest distance across 2.88 Å (Se–Al, the film's atom first); contacts within 1.17 times their covalent radii and 0.7 Å of both atoms' shortest: none", "structure": {"cell_A": [[0.0, 5.372, 0.0], [-14.915, 0.0, 0.0], [0.0, 0.0, 60.48]], "symbols": "Al Al N N Al Al N N Al Al N N Al Al N N Al Al N N Al Al N N Al Al N N Al Al N N Al Al N N Al Al N N Al Al N N Al Al N N Al Al N N Al Al N N Al Al N N Al Al N N Al Al N N Al Al N N Al Al N N Al Al N N Al Al N N Al Al N N Al Al N N Al Al N N Al Al N N Al Al N N Al Al N N Al Al N N Al Al N N Al Al N N Al Al N N Al Al N N Al Al N N Al Al N N Al Al N N Al Al N N Se Se Hf Se Se Hf Se Se Se Se Hf Se Se Hf Se Se Se Se Hf Se Se Hf Se Se Se Se Hf Se Se Hf Se Se Se Se Hf Se Se Hf Se Se Se Se Hf Se Se Hf Se Se Se Se Hf Se Se Hf Se Se Se Se Hf Se Se Hf Se Se Se Se Hf Se Se Hf Se Se Se Se Hf Se Se Hf Se Se Se Se Hf Se Se Hf Se Se Se Se Hf Se Se Hf Se Se", "substrate_atoms": 144, "positions_from_the_learned_potential_A": [[-5.07, 0.73, 8.02], [-7.56, 4.64, 8.02], [-6.84, 0.9, 7.85], [-9.32, 4.48, 7.85], [-4.97, 3.57, 9.33], [-7.46, 1.8, 9.33], [-6.87, 3.58, 9.37], [-9.35, 1.79, 9.37], [-4.98, 0.89, 10.94], [-7.47, 4.48, 10.94], [-6.88, 0.91, 10.93], [-9.37, 4.47, 10.92], [-4.98, 3.58, 12.48], [-7.47, 1.79, 12.48], [-6.88, 3.58, 12.48], [-9.36, 1.79, 12.48], [-4.98, 0.9, 14.03], [-7.47, 4.48, 14.03], [-6.88, 0.9, 14.03], [-9.36, 4.48, 14.03], [-4.98, 3.58, 15.58], [-7.47, 1.79, 15.58], [-6.88, 3.58, 15.58], [-9.36, 1.79, 15.58], [-4.98, 0.9, 17.13], [-7.47, 4.48, 17.13], [-6.88, 0.9, 17.13], [-9.36, 4.48, 17.13], [-4.98, 3.58, 18.68], [-7.47, 1.79, 18.68], [-6.88, 3.58, 18.68], [-9.36, 1.79, 18.68], [-4.98, 0.89, 20.23], [-7.47, 4.48, 20.23], [-6.88, 0.89, 20.23], [-9.36, 4.48, 20.23], [-4.98, 3.58, 21.76], [-7.46, 1.79, 21.78], [-6.88, 3.59, 21.77], [-9.36, 1.79, 21.78], [-4.97, 0.89, 23.36], [-7.47, 4.48, 23.36], [-6.86, 0.88, 23.33], [-9.36, 4.49, 23.34], [-5.07, 3.43, 24.65], [-7.51, 1.89, 24.76], [-6.84, 3.56, 24.82], [-9.3, 1.81, 24.84], [-0.1, 0.73, 8.02], [-2.59, 4.64, 8.02], [-1.86, 0.9, 7.85], [-4.35, 4.48, 7.85], [-14.91, 3.57, 9.33], [-2.48, 1.8, 9.33], [-1.89, 3.58, 9.37], [-4.38, 1.79, 9.37], [-0.01, 0.89, 10.94], [-2.49, 4.48, 10.94], [-1.91, 0.91, 10.93], [-4.39, 4.47, 10.92], [-0.01, 3.58, 12.48], [-2.49, 1.79, 12.48], [-1.9, 3.58, 12.48], [-4.39, 1.79, 12.48], [-0.01, 0.9, 14.03], [-2.49, 4.48, 14.03], [-1.91, 0.9, 14.03], [-4.39, 4.48, 14.03], [-0.01, 3.58, 15.58], [-2.49, 1.79, 15.58], [-1.91, 3.58, 15.58], [-4.39, 1.79, 15.58], [-0.01, 0.9, 17.13], [-2.49, 4.48, 17.13], [-1.91, 0.9, 17.13], [-4.39, 4.48, 17.13], [-0.01, 3.58, 18.68], [-2.49, 1.79, 18.68], [-1.91, 3.58, 18.68], [-4.39, 1.79, 18.68], [-0.01, 0.89, 20.23], [-2.49, 4.48, 20.23], [-1.91, 0.9, 20.23], [-4.39, 4.48, 20.22], [-0.01, 3.58, 21.78], [-2.49, 1.79, 21.78], [-1.9, 3.58, 21.77], [-4.39, 1.79, 21.77], [-0.01, 0.9, 23.36], [-2.47, 4.47, 23.37], [-1.9, 0.88, 23.34], [-4.37, 4.49, 23.32], [-0.06, 3.48, 24.76], [-2.56, 1.9, 24.76], [-1.85, 3.56, 24.84], [-4.35, 1.81, 24.82], [-10.05, 0.73, 8.02], [-12.53, 4.64, 8.02], [-11.81, 0.9, 7.85], [-14.29, 4.48, 7.85], [-9.94, 3.57, 9.33], [-12.43, 1.8, 9.33], [-11.84, 3.58, 9.37], [-14.32, 1.79, 9.37], [-9.95, 0.89, 10.94], [-12.44, 4.48, 10.94], [-11.85, 0.91, 10.93], [-14.34, 4.47, 10.92], [-9.95, 3.58, 12.48], [-12.44, 1.79, 12.48], [-11.85, 3.58, 12.48], [-14.33, 1.79, 12.48], [-9.95, 0.9, 14.03], [-12.44, 4.48, 14.03], [-11.85, 0.9, 14.03], [-14.34, 4.48, 14.03], [-9.95, 3.58, 15.58], [-12.44, 1.79, 15.58], [-11.85, 3.58, 15.58], [-14.34, 1.79, 15.58], [-9.95, 0.9, 17.13], [-12.44, 4.48, 17.13], [-11.85, 0.9, 17.13], [-14.34, 4.48, 17.13], [-9.95, 3.58, 18.68], [-12.44, 1.79, 18.68], [-11.85, 3.58, 18.68], [-14.34, 1.79, 18.68], [-9.95, 0.89, 20.23], [-12.44, 4.48, 20.23], [-11.85, 0.89, 20.22], [-14.33, 4.48, 20.23], [-9.95, 3.58, 21.78], [-12.43, 1.79, 21.76], [-11.85, 3.59, 21.77], [-14.33, 1.79, 21.77], [-9.93, 0.9, 23.37], [-12.42, 4.48, 23.36], [-11.82, 0.88, 23.32], [-14.32, 4.49, 23.34], [-10.02, 3.47, 24.76], [-12.53, 1.94, 24.65], [-11.81, 3.56, 24.82], [-14.3, 1.81, 24.82], [-4.52, 4.43, 52.63], [-4.53, 1.41, 52.61], [-6.39, 0.23, 51.01], [-6.39, 2.92, 50.02], [-4.53, 0.23, 49.04], [-4.52, 2.91, 48.05], [-6.39, 1.72, 46.46], [-6.39, 4.08, 46.43], [-4.52, 0.28, 43.19], [-4.52, 2.65, 43.16], [-6.39, 1.45, 41.57], [-6.39, 4.14, 40.58], [-4.52, 1.45, 39.6], [-4.52, 4.14, 38.62], [-6.39, 2.95, 37.02], [-6.39, 5.31, 36.99], [-4.52, 1.51, 33.76], [-4.52, 3.88, 33.73], [-6.39, 2.68, 32.13], [-6.38, 0.03, 31.15], [-4.53, 2.74, 30.13], [-4.52, 0.12, 29.19], [-6.29, 4.19, 27.72], [-6.56, 1.14, 27.35], [-8.25, 4.43, 52.63], [-8.26, 1.41, 52.61], [-10.12, 0.23, 51.01], [-10.12, 2.92, 50.02], [-8.25, 0.23, 49.04], [-8.25, 2.91, 48.05], [-10.12, 1.72, 46.46], [-10.12, 4.08, 46.43], [-8.25, 0.28, 43.19], [-8.25, 2.65, 43.16], [-10.12, 1.45, 41.57], [-10.12, 4.14, 40.58], [-8.25, 1.45, 39.6], [-8.25, 4.14, 38.62], [-10.12, 2.95, 37.02], [-10.12, 5.31, 36.99], [-8.25, 1.51, 33.76], [-8.25, 3.88, 33.73], [-10.12, 2.68, 32.13], [-10.13, 5.35, 31.14], [-8.25, 2.69, 30.15], [-8.25, 0.02, 29.2], [-9.95, 4.22, 27.4], [-10.22, 1.18, 27.7], [-11.98, 4.43, 52.63], [-11.99, 1.41, 52.61], [-13.85, 0.23, 51.01], [-13.85, 2.92, 50.02], [-11.98, 0.23, 49.04], [-11.98, 2.91, 48.05], [-13.85, 1.72, 46.46], [-13.85, 4.08, 46.43], [-11.98, 0.28, 43.19], [-11.98, 2.65, 43.16], [-13.85, 1.45, 41.57], [-13.85, 4.14, 40.58], [-11.98, 1.45, 39.6], [-11.98, 4.14, 38.62], [-13.85, 2.95, 37.02], [-13.85, 5.31, 36.99], [-11.98, 1.51, 33.76], [-11.98, 3.88, 33.73], [-13.85, 2.68, 32.13], [-13.84, 5.34, 31.14], [-11.98, 2.64, 30.13], [-11.98, 5.26, 29.19], [-14.01, 4.24, 27.35], [-13.76, 1.18, 27.73], [-0.79, 4.43, 52.63], [-0.8, 1.41, 52.61], [-2.66, 0.23, 51.01], [-2.66, 2.92, 50.02], [-0.8, 0.23, 49.04], [-0.8, 2.91, 48.05], [-2.66, 1.72, 46.46], [-2.66, 4.08, 46.43], [-0.8, 0.28, 43.19], [-0.8, 2.65, 43.16], [-2.66, 1.45, 41.57], [-2.66, 4.14, 40.58], [-0.8, 1.45, 39.6], [-0.8, 4.14, 38.62], [-2.66, 2.95, 37.02], [-2.66, 5.31, 36.99], [-0.8, 1.51, 33.76], [-0.8, 3.88, 33.73], [-2.66, 2.68, 32.13], [-2.67, 0.02, 31.14], [-0.8, 2.68, 30.15], [-0.79, 5.36, 29.2], [-2.76, 4.19, 27.7], [-2.49, 1.15, 27.41]], "relaxed_positions_A": [[-5.07, 0.73, 8.02], [-7.56, 4.64, 8.02], [-6.84, 0.9, 7.85], [-9.32, 4.48, 7.85], [-4.97, 3.57, 9.33], [-7.46, 1.8, 9.33], [-6.87, 3.58, 9.37], [-9.35, 1.79, 9.37], [-4.98, 0.89, 10.94], [-7.47, 4.48, 10.94], [-6.88, 0.91, 10.93], [-9.37, 4.47, 10.92], [-4.98, 3.58, 12.48], [-7.47, 1.79, 12.48], [-6.88, 3.58, 12.48], [-9.36, 1.79, 12.48], [-4.98, 0.9, 14.03], [-7.47, 4.48, 14.03], [-6.88, 0.9, 14.03], [-9.36, 4.48, 14.03], [-4.98, 3.58, 15.58], [-7.47, 1.79, 15.58], [-6.88, 3.58, 15.58], [-9.36, 1.79, 15.58], [-4.98, 0.9, 17.13], [-7.47, 4.48, 17.13], [-6.88, 0.9, 17.13], [-9.36, 4.48, 17.13], [-4.98, 3.58, 18.68], [-7.47, 1.79, 18.68], [-6.88, 3.58, 18.68], [-9.36, 1.79, 18.68], [-4.98, 0.9, 20.23], [-7.47, 4.48, 20.23], [-6.88, 0.9, 20.23], [-9.36, 4.48, 20.23], [-4.98, 3.58, 21.76], [-7.46, 1.8, 21.78], [-6.88, 3.59, 21.78], [-9.36, 1.78, 21.78], [-4.97, 0.89, 23.37], [-7.46, 4.49, 23.37], [-6.86, 0.89, 23.34], [-9.36, 4.48, 23.35], [-5.07, 3.43, 24.66], [-7.53, 1.91, 24.75], [-6.84, 3.58, 24.85], [-9.31, 1.8, 24.86], [-0.1, 0.73, 8.02], [-2.59, 4.64, 8.02], [-1.86, 0.9, 7.85], [-4.35, 4.48, 7.85], [-14.91, 3.57, 9.33], [-2.48, 1.8, 9.33], [-1.89, 3.58, 9.37], [-4.38, 1.79, 9.37], [-0.01, 0.89, 10.94], [-2.49, 4.48, 10.94], [-1.91, 0.91, 10.93], [-4.39, 4.47, 10.92], [-0.01, 3.58, 12.48], [-2.49, 1.79, 12.48], [-1.9, 3.58, 12.48], [-4.39, 1.79, 12.48], [-0.01, 0.9, 14.03], [-2.49, 4.48, 14.03], [-1.91, 0.9, 14.03], [-4.39, 4.48, 14.03], [-0.01, 3.58, 15.58], [-2.49, 1.79, 15.58], [-1.91, 3.58, 15.58], [-4.39, 1.79, 15.58], [-0.01, 0.9, 17.13], [-2.49, 4.48, 17.13], [-1.91, 0.9, 17.13], [-4.39, 4.48, 17.13], [-0.01, 3.58, 18.68], [-2.49, 1.79, 18.68], [-1.91, 3.58, 18.68], [-4.39, 1.79, 18.68], [-0.01, 0.89, 20.23], [-2.49, 4.48, 20.23], [-1.91, 0.9, 20.23], [-4.39, 4.48, 20.22], [-0.01, 3.58, 21.78], [-2.49, 1.79, 21.78], [-1.9, 3.59, 21.78], [-4.39, 1.79, 21.78], [-0.01, 0.89, 23.37], [-2.48, 4.48, 23.38], [-1.9, 0.89, 23.35], [-4.37, 4.48, 23.32], [-0.07, 3.46, 24.75], [-2.57, 1.92, 24.75], [-1.85, 3.57, 24.86], [-4.36, 1.8, 24.84], [-10.05, 0.73, 8.02], [-12.53, 4.64, 8.02], [-11.81, 0.9, 7.85], [-14.29, 4.48, 7.85], [-9.94, 3.57, 9.33], [-12.43, 1.8, 9.33], [-11.84, 3.58, 9.37], [-14.32, 1.79, 9.37], [-9.95, 0.89, 10.94], [-12.44, 4.48, 10.94], [-11.85, 0.91, 10.93], [-14.34, 4.47, 10.92], [-9.95, 3.58, 12.48], [-12.44, 1.79, 12.48], [-11.85, 3.58, 12.48], [-14.33, 1.79, 12.48], [-9.95, 0.9, 14.03], [-12.44, 4.48, 14.03], [-11.85, 0.9, 14.03], [-14.34, 4.48, 14.03], [-9.95, 3.58, 15.58], [-12.44, 1.79, 15.58], [-11.85, 3.58, 15.58], [-14.34, 1.79, 15.58], [-9.95, 0.9, 17.13], [-12.44, 4.48, 17.13], [-11.85, 0.9, 17.13], [-14.34, 4.48, 17.13], [-9.95, 3.58, 18.68], [-12.44, 1.79, 18.68], [-11.85, 3.58, 18.68], [-14.34, 1.79, 18.68], [-9.95, 0.9, 20.23], [-12.44, 4.48, 20.23], [-11.85, 0.89, 20.22], [-14.33, 4.48, 20.23], [-9.95, 3.58, 21.78], [-12.44, 1.79, 21.76], [-11.85, 3.59, 21.78], [-14.33, 1.78, 21.78], [-9.93, 0.89, 23.38], [-12.43, 4.48, 23.37], [-11.83, 0.89, 23.32], [-14.32, 4.48, 23.34], [-10.03, 3.45, 24.75], [-12.53, 1.94, 24.66], [-11.81, 3.57, 24.84], [-14.3, 1.79, 24.85], [-4.53, 4.43, 52.73], [-4.53, 1.42, 52.71], [-6.4, 0.23, 51.11], [-6.39, 2.92, 50.12], [-4.53, 0.23, 49.14], [-4.53, 2.92, 48.15], [-6.39, 1.72, 46.56], [-6.39, 4.09, 46.52], [-4.53, 0.28, 43.29], [-4.53, 2.65, 43.26], [-6.39, 1.46, 41.67], [-6.39, 4.14, 40.68], [-4.53, 1.46, 39.7], [-4.53, 4.14, 38.72], [-6.39, 2.95, 37.12], [-6.39, 5.32, 37.09], [-4.53, 1.51, 33.86], [-4.53, 3.88, 33.83], [-6.39, 2.69, 32.23], [-6.38, 0.02, 31.25], [-4.53, 2.71, 30.25], [-4.53, 0.07, 29.27], [-6.35, 4.14, 27.84], [-6.48, 1.11, 27.48], [-8.26, 4.43, 52.73], [-8.26, 1.42, 52.71], [-10.12, 0.23, 51.11], [-10.12, 2.92, 50.12], [-8.26, 0.23, 49.14], [-8.26, 2.92, 48.15], [-10.12, 1.72, 46.56], [-10.12, 4.09, 46.52], [-8.26, 0.28, 43.29], [-8.26, 2.65, 43.26], [-10.12, 1.46, 41.67], [-10.12, 4.14, 40.68], [-8.26, 1.46, 39.7], [-8.26, 4.14, 38.72], [-10.12, 2.95, 37.12], [-10.12, 5.32, 37.09], [-8.26, 1.51, 33.86], [-8.26, 3.88, 33.83], [-10.12, 2.69, 32.23], [-10.13, 5.36, 31.25], [-8.26, 2.69, 30.26], [-8.25, 0.02, 29.29], [-10.0, 4.24, 27.53], [-10.19, 1.22, 27.79], [-11.98, 4.43, 52.73], [-11.99, 1.42, 52.71], [-13.85, 0.23, 51.11], [-13.85, 2.92, 50.12], [-11.99, 0.23, 49.14], [-11.99, 2.92, 48.15], [-13.85, 1.72, 46.56], [-13.85, 4.09, 46.52], [-11.99, 0.28, 43.29], [-11.99, 2.65, 43.26], [-13.85, 1.46, 41.67], [-13.85, 4.14, 40.68], [-11.99, 1.46, 39.7], [-11.99, 4.14, 38.72], [-13.85, 2.95, 37.12], [-13.85, 5.32, 37.09], [-11.99, 1.51, 33.86], [-11.99, 3.88, 33.83], [-13.85, 2.69, 32.23], [-13.84, 5.35, 31.25], [-11.99, 2.66, 30.25], [-11.99, 5.31, 29.27], [-13.94, 4.27, 27.48], [-13.81, 1.24, 27.84], [-0.8, 4.43, 52.73], [-0.81, 1.42, 52.71], [-2.67, 0.23, 51.11], [-2.66, 2.92, 50.12], [-0.8, 0.23, 49.14], [-0.8, 2.92, 48.15], [-2.66, 1.72, 46.56], [-2.66, 4.09, 46.52], [-0.8, 0.28, 43.29], [-0.8, 2.65, 43.26], [-2.66, 1.46, 41.67], [-2.66, 4.14, 40.68], [-0.8, 1.46, 39.7], [-0.8, 4.14, 38.72], [-2.66, 2.95, 37.12], [-2.66, 5.32, 37.09], [-0.8, 1.51, 33.86], [-0.8, 3.88, 33.83], [-2.66, 2.69, 32.23], [-2.67, 0.02, 31.25], [-0.8, 2.68, 30.26], [-0.8, 5.36, 29.29], [-2.73, 4.16, 27.79], [-2.55, 1.13, 27.53]], "largest_force_eV_per_A": 0.043}, "run_times": ["structure search with the learned potential PET-MAD and D3 (240 atoms): 451 s on 16 vCPUs (AMD EPYC).", "r²SCAN+rVV10 potentials and edges of a bulk crystal in our DFT code, 2 runs (4 to 8 atoms): 4 to 6 s each on 16 vCPUs (AMD EPYC).", "HSE06 band edges of a bulk crystal in our DFT code, 2 runs (4 to 8 atoms): 8 to 15 s each on 16 vCPUs (AMD EPYC, Intel Xeon).", "r²SCAN+rVV10 relaxation of a slab in our DFT code, 3 runs (96 to 240 atoms): 124 to 1,816 s each on 16 vCPUs (AMD EPYC).", "r²SCAN+rVV10 single point of a slab in our DFT code, 3 runs (96 to 240 atoms): 51 to 609 s each on 16 vCPUs (AMD EPYC)."]}